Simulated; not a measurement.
{"material": "Fm-3m ScSe(100) on P6₃mc CdSe(10-10)", "family": "metals on semiconductors and insulators", "design": {"substrate": "CdSe", "film": "ScSe", "fit": 1}, "method": "One abrupt interface between two stoichiometric slabs in vacuum, at 0 K, with the film strained to the substrate. Indices are on the axes of each space group's standard setting. Each crystal was relaxed beforehand in r²SCAN+rVV10 in VASP. The learned potential PET-MAD ranked its faces and endings, and with D3 chose the arrangement, and but for magnetic metals and some other magnets set the film's thinning and inner displacements and each slab's far face, which DFT holds as they are. r²SCAN+rVV10 in our DFT code (PAW, 480 eV, dipole correction) relaxed up to 6 Å on each side of the interface, and the same atoms of each slab alone, for up to three pairs of endings. The values are those of the pair with the highest work of separation less the cost of its two cuts, which is the potential's less what the bare slabs gain in DFT. Band edges are those of the unstrained bulk crystals in HSE06, plus any spin–orbit shift from r²SCAN in VASP, lined up by the atoms' potentials in each slab's middle, and followed to the interface along any field there.", "check_against_measurements": {"summary": "The barriers were compared with published measurements on 249 pairs, whatever face was measured and with a pair's two barriers related by its measured gap, and were 0.45 eV off for electrons and 0.53 for holes (root mean square), with the largest misses on wide gaps. Their differences between two substrates under one metal beat predicting none, though for electrons only narrowly without the gaps of over 5 eV, but those between two metals on one substrate didn't: they were 0.44 eV off against 0.38, though 70% of those measured at 0.2 eV or more had the right sign. The works were compared with those of 62 pairs, mostly from liquid drops on ceramics or glass and then raised by 28% (the median by which the solid metals' calculated surface energies exceed their liquids' measured surface tensions), and were 0.76 J/m² too high on average, most of all on nitrides, SiC and diamond, and their differences were worse than predicting none (1.04 against 0.54 J/m²). The dipole is unchecked. Where two metals' barriers were calculated to differ by 0.65 eV or more, the measured difference was typically a third of that, so a ranking of metals is the calculation's, and may not hold in real contacts. The 25 electron barriers that were calculated at 0.6 eV or less, with 1.5 eV or more for holes, were 0.5 eV too low on average. About a fifth of the library was added after this comparison: most of its magnets, ordered alloys and semimetals, every crystal of over 24 atoms, and those with Pr, Nd or a noble gas. Eleven electron barriers with those metals, seven of them Cr's, were then 0.77 eV off, or 0.43 without Cr on BN, which was 2.2 eV too low. Three more were stopped unfinished.", "properties": {"electron barrier": {"bar": "missed, with an error in a change of substrate of 0.63 eV, against a bar of 0.40 and 1.31 for predicting no change", "least_change_taken_as_resolved": "0.65 eV"}, "hole barrier": {"bar": "missed, with an error in a change of substrate of 0.80 eV, against a bar of 0.40 and 1.71 for predicting no change", "least_change_taken_as_resolved": "0.8 eV"}}, "failed": {"a barrier's change between two metals on one substrate": "an error of 0.44 eV, against a bar of 0.40 and 0.38 for predicting no change", "work of separation": "an error in a change of 1.04 J/m², against a bar of 0.45 and 0.54 for predicting no change"}}, "known_limit": "Against measurements of liquid metals on crystals with a gap, this method's works of separation did worse than predicting no change. They are those of ideal, clean faces, and can be many times the measured ones, above all on diamond, SiC and nitrides.", "warnings": ["Nothing tests how far the two crystals would react in time, or whether this interface could be grown. Other faces, endings or oxygen contents can give very different values."], "caution": "Some of these results are doubtful; see the notes after them.", "substrate": {"formula": "CdSe", "space_group": "P6_3mc", "lattice_lengths_A": [4.328, 4.328, 7.049], "face": "(10-10)", "cells_in_the_ending": 1, "outer_planes_before_relaxing": "CdSe, CdSe at 1.2 Å", "on_the_relaxed_bare_face": "each element's outermost atom lies at a depth of 0.0 Å for Se and 0.8 Å for Cd", "hse06_gap_eV": 1.46, "r2scan_rvv10_gap_without_spin_orbit_coupling_eV": 1.08, "spin_orbit_coupling_included": true, "bare_ionisation_energy_eV": 6.23, "bare_electron_affinity_eV": 4.77}, "film": {"formula": "ScSe", "space_group": "Fm-3m", "lattice_lengths_A": [5.454, 5.454, 5.454], "face": "(100)", "cells_in_the_ending": 1, "outer_planes_before_relaxing": "ScSe, ScSe at 2.7 Å", "on_the_relaxed_bare_face": "each element's outermost atom lies at a depth of 0.0 Å for Se and 0.7 Å for Sc", "note": "The lattice lengths are the unstrained crystal's, and the bare levels the strained film's.", "bare_work_function_eV": 3.57}, "fit": "11 cells of ScSe(100) on 5 of CdSe(10-10), with [01-3] along [1-21-3], in 152.5 Å² and 230 atoms; the film is strained by −2.5% and −4.4% in the plane and +1.0% along its normal", "values": {"electron_barrier_eV": -0.33, "hole_barrier_eV": 1.79, "work_of_separation_J_per_m2": 0.49, "shortest_distance_across_A": 2.81, "interface_dipole_eV": -0.87}, "standard_errors": {"electron_barrier_eV": 0.33, "hole_barrier_eV": 0.33, "interface_dipole_eV": 0.33}, "definitions": {"electron_barrier_eV": "The substrate's conduction edge less the Fermi level.", "hole_barrier_eV": "The Fermi level less the substrate's valence edge.", "work_of_separation_J_per_m2": "The energy to part the interface into two relaxed slabs, with the film still strained.", "shortest_distance_across_A": "The shortest distance between an atom of the substrate and one of the film.", "interface_dipole_eV": "How far joining raises the film's levels against the substrate's, from where a common vacuum level puts them.", "standard_errors": "Rough allowances for tied endings, a field in a slab, charge in r²SCAN's bands or a semimetal's gap on the k-mesh. They aren't statistical, and leave out the method's own error."}, "search": ["the learned potential PET-MAD, with D3's dispersion, relaxed 32 placings, and has a work of separation of 0.61 J/m² for this one", "CdSe ends, before relaxing and in one cell of its face, in CdSe, CdSe at 1.2 Å", "ScSe ends, before relaxing and in one cell of its face, in ScSe, ScSe at 2.7 Å"], "other_endings": [], "bonding": "shortest distance across 2.81 Å (Sc–Se, the film's atom first); contacts within 1.17 times their covalent radii and 0.7 Å of both atoms' shortest: Sc–Se 3.3 per nm² at 2.81–3.02 Å, Sc–Cd 0.7 per nm² at 2.94 Å, Se–Cd 2.0 per nm² at 2.99–3.05 Å", "structure": {"cell_A": [[4.328, 7.049, 0.0], [-17.314, 7.049, 0.0], [0.0, 0.0, 48.0]], "symbols": "Cd Se Cd Se Cd Se Cd Se Cd Se Cd Se Cd Se Cd Se Cd Se Cd Se Cd Se Cd Se Cd Se Cd Se Cd Se Cd Se Cd Se Cd Se Cd Se Cd Se Cd Se Cd Se Cd Se Cd Se Cd Se Cd Se Cd Se Cd Se Cd Se Cd Se Cd Se Cd Se Cd Se Cd Se Cd Se Cd Se Cd Se Cd Se Cd Se Cd Se Cd Se Cd Se Cd Se Cd Se Cd Se Cd Se Cd Se Cd Se Cd Se Cd Se Cd Se Cd Se Cd Se Cd Se Cd Se Cd Se Cd Se Cd Se Cd Se Cd Se Sc Se Sc Se Sc Se Sc Se Sc Se Sc Se Sc Se Sc Se Sc Se Sc Se Sc Se Sc Se Sc Se Sc Se Sc Se Sc Se Sc Se Sc Se Sc Se Sc Se Sc Se Sc Se Sc Se Sc Se Sc Se Sc Se Sc Se Sc Se Sc Se Sc Se Sc Se Sc Se Sc Se Sc Se Sc Se Sc Se Sc Se Sc Se Sc Se Sc Se Sc Se Sc Se Sc Se Sc Se Sc Se Sc Se Sc Se Sc Se Sc Se Sc Se Sc Se Sc Se Sc Se Sc Se Sc Se", "substrate_atoms": 120, "positions_from_the_learned_potential_A": [[-15.15, 6.54, 7.79], [-10.82, 11.2, 6.95], [-12.99, 10.57, 8.3], [-12.98, 7.85, 8.42], [-12.98, 7.0, 10.94], [-8.66, 11.4, 10.85], [-10.82, 10.57, 12.13], [-10.82, 7.92, 12.13], [-15.15, 7.05, 14.63], [-10.82, 11.44, 14.63], [-12.99, 10.57, 15.88], [-12.99, 7.92, 15.88], [-12.99, 7.05, 18.38], [-8.66, 11.44, 18.38], [-10.82, 10.57, 19.63], [-10.82, 7.92, 19.63], [-15.15, 7.05, 22.13], [-10.82, 11.44, 22.13], [-12.98, 10.54, 23.31], [-12.99, 7.89, 23.41], [-13.1, 7.11, 25.9], [-8.82, 11.47, 25.88], [-10.76, 9.97, 26.77], [-10.75, 7.41, 27.11], [-10.82, 6.54, 7.79], [-6.49, 11.2, 6.95], [-8.66, 10.57, 8.3], [-8.66, 7.85, 8.42], [-8.66, 7.0, 10.94], [-8.66, 4.35, 10.85], [-6.49, 10.57, 12.13], [-6.49, 7.92, 12.13], [-10.82, 7.05, 14.63], [-6.49, 11.44, 14.63], [-8.66, 10.57, 15.88], [-8.66, 7.92, 15.88], [-8.66, 7.05, 18.38], [-8.66, 4.39, 18.38], [-6.49, 10.57, 19.63], [-6.49, 7.92, 19.63], [-10.82, 7.05, 22.13], [-6.49, 11.44, 22.13], [-8.66, 10.62, 23.33], [-8.66, 7.98, 23.3], [-8.54, 7.08, 25.71], [-8.51, 4.42, 25.85], [-6.49, 10.64, 26.58], [-6.6, 8.11, 27.12], [-6.49, 6.54, 7.79], [-6.49, 4.15, 6.95], [-4.33, 10.57, 8.3], [-4.33, 7.85, 8.42], [-4.33, 7.0, 10.94], [-4.33, 4.35, 10.85], [-6.49, 3.52, 12.13], [-2.16, 7.92, 12.13], [-6.49, 7.05, 14.63], [-6.49, 4.39, 14.63], [-4.33, 10.57, 15.88], [-4.33, 7.92, 15.88], [-4.33, 7.05, 18.38], [-4.33, 4.39, 18.38], [-6.49, 3.52, 19.63], [-2.16, 7.92, 19.63], [-6.49, 7.05, 22.13], [-6.49, 4.39, 22.13], [-4.32, 10.54, 23.31], [-4.34, 7.9, 23.42], [-4.42, 7.1, 25.92], [-4.25, 4.41, 25.87], [-6.36, 3.18, 26.63], [-2.16, 7.72, 27.16], [2.17, 6.54, 7.79], [2.16, 4.15, 6.95], [0.0, 3.52, 8.3], [0.0, 0.8, 8.42], [-12.98, 14.05, 10.94], [-12.99, 11.4, 10.85], [-15.15, 10.57, 12.13], [-15.15, 7.92, 12.13], [2.16, 7.05, 14.63], [2.16, 4.39, 14.63], [0.0, 3.52, 15.88], [0.0, 0.87, 15.88], [-12.99, 14.1, 18.38], [-12.99, 11.44, 18.38], [-15.15, 10.57, 19.63], [-15.15, 7.92, 19.63], [2.16, 7.05, 22.13], [2.16, 4.39, 22.13], [-0.01, 3.56, 23.37], [0.01, 0.9, 23.32], [-12.85, 14.03, 25.71], [-12.81, 11.34, 25.88], [2.14, 3.52, 26.56], [-15.22, 8.02, 27.13], [-2.16, 6.54, 7.79], [-2.16, 4.15, 6.95], [-4.33, 3.52, 8.3], [0.0, 7.85, 8.42], [0.0, 7.0, 10.94], [-0.0, 4.35, 10.85], [-2.16, 3.52, 12.13], [2.16, 7.92, 12.13], [-2.16, 7.05, 14.63], [-2.16, 4.39, 14.63], [-4.33, 3.52, 15.88], [0.0, 7.92, 15.88], [-0.0, 7.05, 18.38], [-0.0, 4.39, 18.38], [-2.16, 3.52, 19.63], [2.16, 7.92, 19.63], [-2.16, 7.05, 22.13], [-2.16, 4.39, 22.13], [-4.32, 3.52, 23.34], [0.0, 7.89, 23.44], [-0.02, 6.82, 25.83], [-0.28, 4.18, 25.99], [-2.41, 2.88, 27.16], [2.29, 7.23, 27.1], [2.96, 6.48, 40.59], [-0.78, 2.0, 41.05], [-0.78, 1.99, 38.25], [2.96, 6.48, 38.0], [2.96, 6.49, 35.35], [-0.78, 2.01, 35.35], [-0.77, 2.0, 32.54], [2.96, 6.48, 32.57], [2.92, 6.56, 29.82], [-0.75, 2.05, 29.8], [-3.34, 2.64, 40.59], [-2.75, 5.2, 41.05], [-2.75, 5.2, 38.25], [-3.34, 2.64, 38.0], [-3.34, 2.65, 35.35], [-2.75, 5.21, 35.35], [-2.74, 5.21, 32.5], [-3.33, 2.65, 32.7], [-3.33, 2.65, 30.11], [-2.77, 5.19, 29.7], [-0.19, 4.56, 40.59], [0.4, 7.12, 41.05], [0.4, 7.12, 38.25], [-0.19, 4.56, 38.0], [-0.19, 4.57, 35.35], [0.4, 7.13, 35.35], [0.4, 7.13, 32.58], [-0.19, 4.56, 32.69], [-0.21, 4.6, 30.11], [0.37, 7.14, 29.86], [-8.45, 3.92, 40.59], [-7.86, 6.48, 41.05], [-7.86, 6.48, 38.25], [-8.46, 3.92, 38.0], [-8.45, 3.93, 35.35], [-7.86, 6.49, 35.35], [-7.87, 6.47, 32.52], [-8.46, 3.91, 32.71], [-8.46, 3.89, 30.14], [-7.88, 6.4, 29.77], [-5.31, 5.84, 40.59], [-4.72, 8.41, 41.05], [-4.71, 8.4, 38.25], [-5.31, 5.84, 38.0], [-5.31, 5.85, 35.35], [-4.71, 8.42, 35.35], [-4.72, 8.4, 32.57], [-5.31, 5.84, 32.71], [-5.3, 5.87, 30.13], [-4.68, 8.4, 29.85], [-2.16, 7.77, 40.59], [-5.9, 3.28, 41.05], [-5.9, 3.28, 38.25], [-2.16, 7.76, 38.0], [-2.16, 7.77, 35.35], [-5.9, 3.29, 35.35], [-5.9, 3.28, 32.51], [-2.16, 7.77, 32.64], [-2.16, 7.75, 29.93], [-5.9, 3.32, 29.7], [-9.24, 12.25, 40.59], [-12.98, 7.76, 41.05], [-12.98, 7.76, 38.25], [-9.24, 12.25, 38.0], [-9.24, 12.26, 35.35], [-12.98, 7.77, 35.35], [-12.97, 7.75, 32.55], [-9.24, 12.24, 32.69], [-9.24, 12.27, 30.12], [-12.97, 7.76, 29.82], [-10.42, 7.13, 40.59], [-9.83, 9.69, 41.05], [-9.83, 9.68, 38.25], [-10.42, 7.12, 38.0], [-10.42, 7.13, 35.35], [-9.83, 9.7, 35.35], [-9.83, 9.68, 32.49], [-10.42, 7.11, 32.61], [-10.43, 7.12, 29.9], [-9.82, 9.72, 29.69], [-7.27, 9.05, 40.59], [-11.01, 4.56, 41.05], [-11.01, 4.56, 38.25], [-7.27, 9.04, 38.0], [-7.27, 9.06, 35.35], [-11.01, 4.57, 35.35], [-11.02, 4.55, 32.44], [-7.28, 9.04, 32.6], [-7.24, 8.94, 29.9], [-11.02, 4.51, 29.6], [-15.54, 8.41, 40.59], [2.37, 3.92, 41.05], [2.37, 3.92, 38.25], [-15.54, 8.4, 38.0], [-15.54, 8.42, 35.35], [2.37, 3.93, 35.35], [2.37, 3.92, 32.48], [-15.53, 8.4, 32.61], [-15.53, 8.35, 29.89], [2.36, 3.94, 29.65], [-12.39, 10.33, 40.59], [-11.8, 12.89, 41.05], [-11.8, 12.89, 38.25], [-12.39, 10.32, 38.0], [-12.39, 10.34, 35.35], [-11.8, 12.9, 35.35], [-11.8, 12.88, 32.49], [-12.39, 10.32, 32.71], [-12.4, 10.31, 30.14], [-11.82, 12.83, 29.7]], "relaxed_positions_A": [[-15.15, 6.54, 7.79], [-10.82, 11.2, 6.95], [-12.99, 10.57, 8.3], [-12.98, 7.85, 8.42], [-12.98, 7.0, 10.94], [-8.66, 11.4, 10.85], [-10.82, 10.57, 12.13], [-10.82, 7.92, 12.13], [-15.15, 7.05, 14.63], [-10.82, 11.44, 14.63], [-12.99, 10.57, 15.88], [-12.99, 7.92, 15.88], [-12.99, 7.05, 18.38], [-8.66, 11.44, 18.38], [-10.82, 10.57, 19.63], [-10.82, 7.92, 19.63], [-15.15, 7.05, 22.13], [-10.82, 11.44, 22.13], [-12.98, 10.52, 23.32], [-12.99, 7.87, 23.39], [-13.15, 7.19, 25.95], [-8.83, 11.54, 25.89], [-10.7, 9.92, 26.8], [-10.76, 7.35, 27.1], [-10.82, 6.54, 7.79], [-6.49, 11.2, 6.95], [-8.66, 10.57, 8.3], [-8.66, 7.85, 8.42], [-8.66, 7.0, 10.94], [-8.66, 4.35, 10.85], [-6.49, 10.57, 12.13], [-6.49, 7.92, 12.13], [-10.82, 7.05, 14.63], [-6.49, 11.44, 14.63], [-8.66, 10.57, 15.88], [-8.66, 7.92, 15.88], [-8.66, 7.05, 18.38], [-8.66, 4.39, 18.38], [-6.49, 10.57, 19.63], [-6.49, 7.92, 19.63], [-10.82, 7.05, 22.13], [-6.49, 11.44, 22.13], [-8.67, 10.65, 23.38], [-8.66, 7.99, 23.28], [-8.54, 7.07, 25.72], [-8.48, 4.42, 25.87], [-6.5, 10.76, 26.65], [-6.64, 8.21, 27.09], [-6.49, 6.54, 7.79], [-6.49, 4.15, 6.95], [-4.33, 10.57, 8.3], [-4.33, 7.85, 8.42], [-4.33, 7.0, 10.94], [-4.33, 4.35, 10.85], [-6.49, 3.52, 12.13], [-2.16, 7.92, 12.13], [-6.49, 7.05, 14.63], [-6.49, 4.39, 14.63], [-4.33, 10.57, 15.88], [-4.33, 7.92, 15.88], [-4.33, 7.05, 18.38], [-4.33, 4.39, 18.38], [-6.49, 3.52, 19.63], [-2.16, 7.92, 19.63], [-6.49, 7.05, 22.13], [-6.49, 4.39, 22.13], [-4.32, 10.58, 23.35], [-4.34, 7.95, 23.36], [-4.49, 7.2, 25.91], [-4.32, 4.56, 25.78], [-6.28, 3.19, 26.67], [-2.2, 7.74, 27.14], [2.17, 6.54, 7.79], [2.16, 4.15, 6.95], [0.0, 3.52, 8.3], [0.0, 0.8, 8.42], [-12.98, 14.05, 10.94], [-12.99, 11.4, 10.85], [-15.15, 10.57, 12.13], [-15.15, 7.92, 12.13], [2.16, 7.05, 14.63], [2.16, 4.39, 14.63], [0.0, 3.52, 15.88], [0.0, 0.87, 15.88], [-12.99, 14.1, 18.38], [-12.99, 11.44, 18.38], [-15.15, 10.57, 19.63], [-15.15, 7.92, 19.63], [2.16, 7.05, 22.13], [2.16, 4.39, 22.13], [-0.01, 3.54, 23.43], [0.01, 0.87, 23.33], [-12.78, 14.05, 25.79], [-12.67, 11.31, 25.82], [2.15, 3.92, 26.64], [-15.23, 8.27, 27.09], [-2.16, 6.54, 7.79], [-2.16, 4.15, 6.95], [-4.33, 3.52, 8.3], [0.0, 7.85, 8.42], [0.0, 7.0, 10.94], [-0.0, 4.35, 10.85], [-2.16, 3.52, 12.13], [2.16, 7.92, 12.13], [-2.16, 7.05, 14.63], [-2.16, 4.39, 14.63], [-4.33, 3.52, 15.88], [0.0, 7.92, 15.88], [0.0, 7.05, 18.38], [0.0, 4.39, 18.38], [-2.16, 3.52, 19.63], [2.16, 7.92, 19.63], [-2.16, 7.05, 22.13], [-2.16, 4.39, 22.13], [-4.32, 3.52, 23.37], [0.0, 7.89, 23.45], [-0.06, 6.78, 25.88], [-0.39, 4.14, 25.97], [-2.63, 2.83, 27.23], [2.32, 6.74, 27.12], [2.96, 6.46, 40.64], [-0.78, 1.97, 41.1], [-0.77, 1.97, 38.3], [2.96, 6.45, 38.05], [2.96, 6.47, 35.4], [-0.77, 1.98, 35.4], [-0.78, 1.98, 32.52], [2.97, 6.46, 32.63], [2.94, 6.5, 29.86], [-0.76, 2.01, 29.77], [-3.33, 2.61, 40.64], [-2.74, 5.18, 41.1], [-2.74, 5.17, 38.3], [-3.33, 2.61, 38.05], [-3.33, 2.62, 35.4], [-2.74, 5.19, 35.4], [-2.74, 5.19, 32.51], [-3.34, 2.62, 32.72], [-3.33, 2.62, 30.08], [-2.76, 5.18, 29.73], [-0.19, 4.54, 40.64], [0.4, 7.1, 41.1], [0.41, 7.09, 38.3], [-0.19, 4.53, 38.05], [-0.18, 4.55, 35.4], [0.41, 7.11, 35.4], [0.41, 7.1, 32.56], [-0.19, 4.54, 32.74], [-0.2, 4.57, 30.13], [0.38, 7.12, 29.84], [-8.45, 3.9, 40.64], [-7.86, 6.46, 41.1], [-7.86, 6.45, 38.3], [-8.45, 3.89, 38.05], [-8.45, 3.9, 35.4], [-7.86, 6.47, 35.4], [-7.86, 6.46, 32.47], [-8.47, 3.91, 32.74], [-8.46, 3.89, 30.14], [-7.86, 6.4, 29.71], [-5.3, 5.82, 40.64], [-4.71, 8.38, 41.1], [-4.71, 8.38, 38.3], [-5.3, 5.81, 38.05], [-5.3, 5.83, 35.4], [-4.71, 8.39, 35.4], [-4.72, 8.38, 32.54], [-5.31, 5.82, 32.75], [-5.29, 5.86, 30.15], [-4.68, 8.39, 29.83], [-2.15, 7.74, 40.64], [-5.89, 3.25, 41.1], [-5.89, 3.25, 38.3], [-2.15, 7.74, 38.05], [-2.15, 7.75, 35.4], [-5.89, 3.26, 35.4], [-5.9, 3.27, 32.5], [-2.15, 7.76, 32.68], [-2.15, 7.74, 29.95], [-5.89, 3.31, 29.69], [-9.24, 12.23, 40.64], [-12.98, 7.74, 41.1], [-12.97, 7.74, 38.3], [-9.24, 12.22, 38.05], [-9.24, 12.23, 35.4], [-12.97, 7.75, 35.4], [-12.97, 7.74, 32.52], [-9.23, 12.22, 32.73], [-9.24, 12.26, 30.12], [-12.96, 7.75, 29.8], [-10.42, 7.1, 40.64], [-9.83, 9.66, 41.1], [-9.83, 9.66, 38.3], [-10.42, 7.1, 38.05], [-10.42, 7.11, 35.4], [-9.83, 9.67, 35.4], [-9.83, 9.66, 32.43], [-10.42, 7.1, 32.67], [-10.41, 7.09, 29.94], [-9.82, 9.7, 29.65], [-7.27, 9.02, 40.64], [-11.01, 4.54, 41.1], [-11.01, 4.53, 38.3], [-7.27, 9.02, 38.05], [-7.27, 9.03, 35.4], [-11.01, 4.55, 35.4], [-11.02, 4.55, 32.38], [-7.28, 9.03, 32.67], [-7.25, 8.94, 29.95], [-11.02, 4.51, 29.56], [-15.53, 8.38, 40.64], [2.37, 3.89, 41.1], [2.37, 3.89, 38.3], [-15.53, 8.38, 38.05], [-15.53, 8.39, 35.4], [2.37, 3.9, 35.4], [2.36, 3.9, 32.51], [-15.53, 8.38, 32.66], [-15.53, 8.32, 29.9], [2.36, 3.89, 29.73], [-12.38, 10.3, 40.64], [-11.79, 12.87, 41.1], [-11.79, 12.86, 38.3], [-12.38, 10.3, 38.05], [-12.38, 10.31, 35.4], [-11.79, 12.88, 35.4], [-11.78, 12.87, 32.44], [-12.38, 10.31, 32.73], [-12.4, 10.3, 30.14], [-11.8, 12.81, 29.64]], "largest_force_eV_per_A": 0.054}, "notes_on_the_results": {"warnings": ["The Fermi level has reached r²SCAN's own conduction band, whose carriers hold it back, so the barriers are less sure. The edges are read just behind the relaxed atoms.", "A negative barrier's size isn't reliable, since the edges were corrected after the charge had settled, and the k-mesh misses the band's extremum. It means that there is little or no barrier, and that the other is about the gap."]}, "run_times": ["structure search with the learned potential PET-MAD and D3 (230 atoms): 346 s on 16 vCPUs (AMD EPYC).", "r²SCAN+rVV10 potentials and edges of a bulk crystal in our DFT code (4 atoms): 6 s on 16 vCPUs (AMD EPYC).", "HSE06 band edges of a bulk crystal in our DFT code (4 atoms): 26 s on 16 vCPUs (Intel Xeon).", "r²SCAN+rVV10 relaxation of a slab in our DFT code, 3 runs (110 to 230 atoms): 129 to 1,820 s each on 16 vCPUs (AMD EPYC).", "r²SCAN+rVV10 single point of a slab in our DFT code (230 atoms): 234 s on 60 vCPUs (AMD EPYC).", "r²SCAN+rVV10 single point of a slab in our DFT code, 2 runs (110 to 120 atoms): 156 to 329 s each on 16 vCPUs (AMD EPYC)."]}